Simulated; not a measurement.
{"material": "Fd-3m Ti₂C(111) on Fm-3m CaF₂(111)", "family": "metals on semiconductors and insulators", "design": {"substrate": "CaF2", "film": "Ti2C", "fit": 1}, "method": "One abrupt interface between two stoichiometric slabs in vacuum, at 0 K, with the film strained to the substrate. Indices are on the axes of each space group's standard setting. Each crystal was relaxed beforehand in r²SCAN+rVV10 in VASP. The learned potential PET-MAD ranked its faces and endings, and with D3 chose the arrangement, and but for magnetic metals and some other magnets set the film's thinning and inner displacements and each slab's far face, which DFT holds as they are. r²SCAN+rVV10 in our DFT code (PAW, 480 eV, dipole correction) relaxed up to 6 Å on each side of the interface, and the same atoms of each slab alone, for up to three pairs of endings. The values are those of the pair with the highest work of separation less the cost of its two cuts, which is the potential's less what the bare slabs gain in DFT. Band edges are those of the unstrained bulk crystals in HSE06, plus any spin–orbit shift from r²SCAN in VASP, lined up by the atoms' potentials in each slab's middle, and followed to the interface along any field there.", "check_against_measurements": {"summary": "The barriers were compared with published measurements on 249 pairs, whatever face was measured and with a pair's two barriers related by its measured gap, and were 0.45 eV off for electrons and 0.53 for holes (root mean square), with the largest misses on wide gaps. Their differences between two substrates under one metal beat predicting none, though for electrons only narrowly without the gaps of over 5 eV, but those between two metals on one substrate didn't: they were 0.44 eV off against 0.38, though 70% of those measured at 0.2 eV or more had the right sign. The works were compared with those of 62 pairs, mostly from liquid drops on ceramics or glass and then raised by 28% (the median by which the solid metals' calculated surface energies exceed their liquids' measured surface tensions), and were 0.76 J/m² too high on average, most of all on nitrides, SiC and diamond, and their differences were worse than predicting none (1.04 against 0.54 J/m²). The dipole is unchecked. Where two metals' barriers were calculated to differ by 0.65 eV or more, the measured difference was typically a third of that, so a ranking of metals is the calculation's, and may not hold in real contacts. The 25 electron barriers that were calculated at 0.6 eV or less, with 1.5 eV or more for holes, were 0.5 eV too low on average. About a fifth of the library was added after this comparison: most of its magnets, ordered alloys and semimetals, every crystal of over 24 atoms, and those with Pr, Nd or a noble gas. Eleven electron barriers with those metals, seven of them Cr's, were then 0.77 eV off, or 0.43 without Cr on BN, which was 2.2 eV too low. Three more were stopped unfinished.", "properties": {"electron barrier": {"bar": "missed, with an error in a change of substrate of 0.63 eV, against a bar of 0.40 and 1.31 for predicting no change", "least_change_taken_as_resolved": "0.65 eV"}, "hole barrier": {"bar": "missed, with an error in a change of substrate of 0.80 eV, against a bar of 0.40 and 1.71 for predicting no change", "least_change_taken_as_resolved": "0.8 eV"}}, "failed": {"a barrier's change between two metals on one substrate": "an error of 0.44 eV, against a bar of 0.40 and 0.38 for predicting no change", "work of separation": "an error in a change of 1.04 J/m², against a bar of 0.45 and 0.54 for predicting no change"}}, "known_limit": "Against measurements of liquid metals on crystals with a gap, this method's works of separation did worse than predicting no change. They are those of ideal, clean faces, and can be many times the measured ones, above all on diamond, SiC and nitrides. Our DFT code often warns that a k-mesh, which is shifted off Γ, lacks the crystal's symmetry. For 107 bulk crystals with that warning, the HSE06 gaps were within 0.1 eV of VASP's. Its effect on the slabs is untested.", "warnings": ["Nothing tests how far the two crystals would react in time, or whether this interface could be grown. Other faces, endings or oxygen contents can give very different values."], "caution": "Some of these results are doubtful; see the notes after them.", "substrate": {"formula": "CaF2", "space_group": "Fm-3m", "lattice_lengths_A": [5.427, 5.427, 5.427], "face": "(111)", "cells_in_the_ending": 1, "outer_planes_before_relaxing": "F, Ca at 0.8 Å, F at 1.6 Å", "on_the_relaxed_bare_face": "each element's outermost atom lies at a depth of 0.0 Å for F and 0.8 Å for Ca", "hse06_gap_eV": 9.49, "r2scan_rvv10_gap_without_spin_orbit_coupling_eV": 7.94, "spin_orbit_coupling_included": false, "bare_ionisation_energy_eV": 9.67, "bare_electron_affinity_eV": 0.17}, "film": {"formula": "Ti2C", "space_group": "Fd-3m", "lattice_lengths_A": [8.612, 8.612, 8.612], "face": "(111)", "cells_in_the_ending": 1, "outer_planes_before_relaxing": "C, Ti₄ at 1.3 Å, C₃ at 2.5 Å", "on_the_relaxed_bare_face": "each element's outermost atom lies at a depth of 0.0 Å for C and 1.1 Å for Ti", "note": "The lattice lengths are the unstrained crystal's, and the bare levels the strained film's.", "bare_work_function_eV": 5.26}, "fit": "3 cells of Ti₂C(111) on 7 of CaF₂(111), with [1-21] along [2-31], in 89.3 Å² and 234 atoms; the film is strained by −3.7% and −3.7% in the plane and +1.7% along its normal", "values": {"electron_barrier_eV": 1.99, "hole_barrier_eV": 7.5, "work_of_separation_J_per_m2": 1.3, "shortest_distance_across_A": 2.11, "interface_dipole_eV": 3.09}, "standard_errors": {}, "definitions": {"electron_barrier_eV": "The substrate's conduction edge less the Fermi level.", "hole_barrier_eV": "The Fermi level less the substrate's valence edge.", "work_of_separation_J_per_m2": "The energy to part the interface into two relaxed slabs, with the film still strained.", "shortest_distance_across_A": "The shortest distance between an atom of the substrate and one of the film.", "interface_dipole_eV": "How far joining raises the film's levels against the substrate's, from where a common vacuum level puts them."}, "search": ["the learned potential PET-MAD, with D3's dispersion, relaxed 32 placings of 2 pairs of endings, and has a work of separation of 1.89 J/m² for this one", "CaF₂ ends, before relaxing and in one cell of its face, in F, Ca at 0.8 Å, F at 1.6 Å", "Ti₂C ends, before relaxing and in one cell of its face, in C, Ti₄ at 1.3 Å, C₃ at 2.5 Å"], "other_endings": ["in the same DFT with Ti₂C ending in Ti₄, C₃ at 1.2 Å, Ti₄ at 2.4 Å, which ranks 0.25 J/m² behind: electron barrier 3.17 eV, hole barrier 6.32 eV, dipole +1.40 eV and work of separation 1.05 J/m², with a bare work function of 4.75 eV for Ti₂C and Ti–F nearest across (its joined cell's furthest atom, of F, moved 1.42 Å; less sure, for a rearranged joined cell)"], "bonding": "shortest distance across 2.11 Å (Ti–F, the film's atom first); contacts within 1.17 times their covalent radii and 0.7 Å of both atoms' shortest: Ti–F 13.4 per nm² at 2.11–2.22 Å, C–Ca 7.8 per nm² at 2.25–2.72 Å", "structure": {"cell_A": [[-1.919, 9.97, 0.0], [-7.675, -6.647, 0.0], [0.0, 0.0, 46.08]], "symbols": "F Ca F F Ca F F Ca F F Ca F F Ca F F Ca F F Ca F F Ca F F Ca F F Ca F F Ca F F Ca F F Ca F F Ca F F Ca F F Ca F F Ca F F Ca F F Ca F F Ca F F Ca F F Ca F F Ca F F Ca F F Ca F F Ca F F Ca F F Ca F F Ca F F Ca F F Ca F F Ca F F Ca F F Ca F F Ca F F Ca F F Ca F F Ca F F Ca F F Ca F F Ca F F Ca F Ti Ti Ti Ti C C C Ti Ti Ti Ti C Ti Ti Ti Ti C C C Ti Ti Ti Ti C Ti Ti Ti Ti C C C Ti Ti Ti Ti C Ti Ti Ti Ti C C C Ti Ti Ti Ti C Ti Ti Ti Ti C C C Ti Ti Ti Ti C Ti Ti Ti Ti C C C Ti Ti Ti Ti C Ti Ti Ti Ti C C C Ti Ti Ti Ti C Ti Ti Ti Ti C C C Ti Ti Ti Ti C Ti Ti Ti Ti C C C Ti Ti Ti Ti C", "substrate_atoms": 126, "positions_from_the_learned_potential_A": [[-5.75, -3.32, 6.97], [-3.84, -2.22, 7.78], [-5.75, -1.11, 8.57], [-3.84, -2.22, 10.11], [-5.76, -1.11, 10.9], [-5.76, -3.32, 11.69], [-5.76, -1.11, 13.26], [-5.76, -3.32, 14.04], [-3.84, -2.22, 14.82], [-5.76, -3.32, 16.39], [-3.84, -2.22, 17.17], [-5.76, -1.11, 17.96], [-3.85, -2.2, 19.6], [-5.75, -1.14, 20.3], [-5.76, -3.48, 21.16], [-5.25, -1.39, 22.92], [-6.12, -3.46, 23.43], [-4.52, -3.34, 25.45], [-7.67, 0.0, 6.97], [-5.75, 1.11, 7.78], [-7.67, 2.22, 8.57], [-5.76, 1.11, 10.11], [-7.68, 2.21, 10.9], [-7.67, -0.0, 11.69], [-7.67, 2.22, 13.26], [-7.67, -0.0, 14.04], [-5.76, 1.11, 14.82], [-7.67, -0.0, 16.39], [-5.76, 1.11, 17.17], [-7.67, 2.22, 17.96], [-5.73, 1.1, 19.55], [-7.66, 2.2, 20.22], [-7.53, 0.08, 21.16], [-7.63, 2.11, 22.97], [-7.37, -0.24, 23.43], [-5.52, 0.47, 24.74], [-3.83, 0.0, 6.97], [-1.92, 1.11, 7.78], [-3.83, 2.22, 8.57], [-1.92, 1.11, 10.11], [-3.84, 2.21, 10.9], [-3.84, -0.0, 11.69], [-3.84, 2.22, 13.26], [-3.84, -0.0, 14.04], [-1.92, 1.11, 14.82], [-3.84, -0.0, 16.39], [-1.92, 1.11, 17.17], [-3.84, 2.22, 17.96], [-1.9, 1.11, 19.6], [-3.83, 2.24, 20.23], [-3.85, 0.1, 21.18], [-3.76, 2.31, 22.97], [-3.65, 0.06, 23.48], [-2.54, 2.29, 25.45], [-5.75, 3.33, 6.97], [-3.84, 4.43, 7.78], [-5.75, 5.54, 8.57], [-3.84, 4.43, 10.11], [-5.76, 5.54, 10.9], [-5.76, 3.32, 11.69], [-5.76, 5.54, 13.26], [-5.76, 3.32, 14.04], [-3.84, 4.43, 14.82], [-5.76, 3.32, 16.39], [-3.84, 4.43, 17.17], [-5.76, 5.54, 17.96], [-3.84, 4.46, 19.55], [-5.77, 5.53, 20.23], [-5.76, 3.32, 21.1], [-5.87, 5.56, 22.98], [-5.76, 3.33, 23.33], [-3.4, 4.95, 24.74], [-9.59, 3.33, 6.97], [-7.67, 4.43, 7.78], [-7.67, -4.43, 8.57], [-7.67, 4.43, 10.11], [-7.68, -4.43, 10.9], [-1.92, 9.97, 11.69], [-7.67, -4.43, 13.26], [0.0, 0.0, 14.04], [-7.67, 4.43, 14.82], [0.0, 0.0, 16.39], [-7.67, 4.43, 17.17], [-7.67, -4.43, 17.96], [-7.69, 4.41, 19.55], [-7.71, -4.41, 20.3], [-9.49, 3.29, 21.19], [-0.49, 1.93, 22.92], [-1.96, 9.78, 23.48], [-6.42, -5.41, 24.73], [-1.91, 3.33, 6.97], [-7.67, -2.22, 7.78], [-1.91, 5.54, 8.57], [-7.67, -2.22, 10.11], [-1.92, 5.54, 10.9], [-1.92, 3.32, 11.69], [-1.92, 5.54, 13.26], [-1.92, 3.32, 14.04], [-7.67, -2.22, 14.82], [-1.92, 3.32, 16.39], [-7.67, -2.22, 17.17], [-1.92, 5.54, 17.96], [-7.67, -2.21, 19.57], [-1.89, 5.56, 20.3], [-2.05, 3.41, 21.16], [-1.93, 6.12, 22.93], [-1.86, 3.71, 23.43], [-7.67, -2.21, 22.42], [-3.83, 6.65, 6.97], [-1.92, 7.75, 7.78], [-1.91, -1.11, 8.57], [-1.92, 7.75, 10.11], [-1.92, -1.11, 10.9], [-3.84, 6.64, 11.69], [-1.92, -1.11, 13.26], [-3.84, 6.65, 14.04], [-1.92, 7.75, 14.82], [-3.84, 6.65, 16.39], [-1.92, 7.75, 17.17], [-1.92, -1.11, 17.96], [-1.93, 7.74, 19.6], [-1.92, -1.11, 20.24], [-3.92, 6.58, 21.19], [-1.92, -1.11, 22.55], [-3.98, 6.78, 23.48], [-8.26, 1.07, 25.45], [-4.48, 4.42, 39.11], [-7.3, 3.88, 39.11], [-5.42, 1.7, 39.1], [-8.29, 1.12, 39.05], [-7.02, 2.22, 37.9], [-2.21, 8.31, 37.9], [-6.05, 5.0, 37.9], [-5.74, 3.33, 36.71], [-1.87, 6.68, 36.64], [-6.74, 0.58, 36.64], [-8.61, 2.74, 36.65], [-8.3, 1.12, 35.38], [-7.05, 2.2, 34.11], [-2.18, 8.3, 34.11], [-7.98, -0.5, 34.11], [-7.02, -5.53, 34.03], [-1.9, 6.66, 32.87], [-6.7, 0.56, 32.87], [-8.62, 2.78, 32.87], [-8.3, 1.12, 31.7], [-4.42, 4.46, 31.62], [-7.38, 3.91, 31.62], [-5.42, 1.63, 31.62], [-7.02, -5.54, 30.36], [-1.94, 6.63, 29.08], [-6.67, 0.55, 29.11], [-8.64, 2.81, 29.09], [-5.75, 3.33, 29.1], [-4.46, 4.43, 27.88], [-7.34, 3.89, 27.88], [-5.43, 1.67, 27.88], [-7.01, -5.53, 26.71], [-6.99, 2.26, 26.68], [-4.2, 2.79, 26.68], [-6.05, 4.94, 26.68], [-5.75, 3.33, 25.61], [-6.4, -1.12, 39.11], [-1.54, 4.98, 39.11], [-7.34, -3.84, 39.1], [-2.53, 2.22, 39.05], [-1.26, 3.33, 37.9], [-4.13, 2.77, 37.9], [-7.97, -0.54, 37.9], [-7.66, -2.21, 36.71], [-3.79, 1.14, 36.64], [-0.98, 1.68, 36.64], [-2.85, 3.85, 36.65], [-2.54, 2.22, 35.38], [-1.3, 3.31, 34.11], [-4.1, 2.76, 34.11], [-2.22, 0.61, 34.11], [-3.18, 5.55, 34.03], [-3.82, 1.12, 32.87], [-0.94, 1.67, 32.87], [-2.86, 3.89, 32.87], [-2.54, 2.23, 31.7], [-6.34, -1.08, 31.62], [-1.62, 5.01, 31.62], [-7.33, -3.91, 31.62], [-3.18, 5.55, 30.36], [-3.85, 1.09, 29.09], [-0.91, 1.65, 29.08], [-2.87, 3.92, 29.11], [-7.67, -2.21, 29.08], [-6.41, -1.08, 27.86], [-1.6, 4.96, 27.86], [-7.32, -3.86, 27.86], [-3.2, 5.53, 26.71], [-1.19, 3.35, 26.67], [-6.13, -2.7, 26.67], [-8.01, -0.63, 26.67], [-7.67, -2.21, 25.38], [-0.64, -0.01, 39.11], [-3.46, -0.56, 39.11], [-3.5, 7.24, 39.1], [-4.45, -3.31, 39.05], [-3.18, -2.21, 37.9], [-6.05, -2.77, 37.9], [-2.22, 0.57, 37.9], [-1.9, -1.1, 36.71], [-5.71, -4.4, 36.64], [-4.82, 6.11, 36.64], [-4.77, -1.69, 36.65], [-4.46, -3.32, 35.38], [-3.22, -2.23, 34.11], [-6.02, -2.78, 34.11], [-6.06, 5.04, 34.11], [-5.1, 0.01, 34.03], [-5.74, -4.42, 32.87], [-4.78, 6.1, 32.87], [-4.78, -1.65, 32.87], [-4.46, -3.31, 31.7], [-0.59, 0.03, 31.62], [-3.54, -0.52, 31.62], [-3.5, 7.17, 31.62], [-5.09, 0.01, 30.36], [-5.77, -4.44, 29.11], [-4.75, 6.1, 29.09], [-4.79, -1.61, 29.08], [-1.91, -1.1, 29.02], [-0.62, -0.01, 27.83], [-3.49, -0.53, 27.83], [-3.53, 7.21, 27.83], [-5.12, 0.02, 26.71], [-3.16, -2.14, 26.6], [-2.31, 8.31, 26.6], [-2.18, 0.5, 26.6], [-1.91, -1.11, 25.29]], "relaxed_positions_A": [[-5.75, -3.32, 6.97], [-3.84, -2.22, 7.78], [-5.75, -1.11, 8.57], [-3.84, -2.22, 10.11], [-5.76, -1.11, 10.9], [-5.76, -3.32, 11.69], [-5.76, -1.11, 13.26], [-5.76, -3.32, 14.04], [-3.84, -2.22, 14.82], [-5.76, -3.32, 16.39], [-3.84, -2.22, 17.17], [-5.76, -1.11, 17.96], [-3.85, -2.21, 19.53], [-5.75, -1.18, 20.36], [-5.76, -3.49, 21.09], [-5.27, -1.35, 22.76], [-6.12, -3.42, 23.42], [-4.56, -3.36, 25.3], [-7.67, 0.0, 6.97], [-5.75, 1.11, 7.78], [-7.67, 2.22, 8.57], [-5.76, 1.11, 10.11], [-7.68, 2.21, 10.9], [-7.67, -0.0, 11.69], [-7.67, 2.22, 13.26], [-7.67, 0.0, 14.04], [-5.76, 1.11, 14.82], [-7.67, 0.0, 16.39], [-5.76, 1.11, 17.17], [-7.67, 2.22, 17.96], [-5.73, 1.1, 19.5], [-7.66, 2.21, 20.27], [-7.53, 0.08, 21.09], [-7.64, 2.14, 22.8], [-7.4, -0.26, 23.42], [-5.54, 0.44, 24.64], [-3.83, 0.0, 6.97], [-1.92, 1.11, 7.78], [-3.83, 2.22, 8.57], [-1.92, 1.11, 10.11], [-3.84, 2.21, 10.9], [-3.84, -0.0, 11.69], [-3.84, 2.22, 13.26], [-3.84, 0.0, 14.04], [-1.92, 1.11, 14.82], [-3.84, 0.0, 16.39], [-1.92, 1.11, 17.17], [-3.84, 2.22, 17.96], [-1.91, 1.12, 19.53], [-3.84, 2.23, 20.27], [-3.84, 0.08, 21.1], [-3.79, 2.28, 22.8], [-3.64, 0.05, 23.47], [-2.54, 2.31, 25.3], [-5.75, 3.33, 6.97], [-3.84, 4.43, 7.78], [-5.75, 5.54, 8.57], [-3.84, 4.43, 10.11], [-5.76, 5.54, 10.9], [-5.76, 3.32, 11.69], [-5.76, 5.54, 13.26], [-5.76, 3.32, 14.04], [-3.84, 4.43, 14.82], [-5.76, 3.32, 16.39], [-3.84, 4.43, 17.17], [-5.76, 5.54, 17.96], [-3.84, 4.45, 19.5], [-5.76, 5.53, 20.27], [-5.76, 3.32, 21.03], [-5.84, 5.55, 22.8], [-5.76, 3.33, 23.3], [-3.36, 4.95, 24.63], [-9.59, 3.33, 6.97], [-7.67, 4.43, 7.78], [-7.67, -4.43, 8.57], [-7.67, 4.43, 10.11], [-7.68, -4.43, 10.9], [-1.92, 9.97, 11.69], [-7.67, -4.43, 13.26], [0.0, 0.0, 14.04], [-7.67, 4.43, 14.82], [0.0, 0.0, 16.39], [-7.67, 4.43, 17.17], [-7.67, -4.43, 17.96], [-7.69, 4.42, 19.5], [-7.74, -4.4, 20.36], [-9.53, 3.29, 21.1], [-0.46, 1.92, 22.76], [-1.97, 9.78, 23.47], [-6.42, -5.39, 24.62], [-1.91, 3.33, 6.97], [-7.67, -2.22, 7.78], [-1.91, 5.54, 8.57], [-7.67, -2.22, 10.11], [-1.92, 5.54, 10.9], [-1.92, 3.32, 11.69], [-1.92, 5.54, 13.26], [-1.92, 3.32, 14.04], [-7.67, -2.22, 14.82], [-1.92, 3.32, 16.39], [-7.67, -2.22, 17.17], [-1.92, 5.54, 17.96], [-7.67, -2.22, 19.51], [-1.86, 5.58, 20.36], [-2.06, 3.41, 21.09], [-1.94, 6.08, 22.76], [-1.83, 3.69, 23.42], [-7.67, -2.21, 22.27], [-3.83, 6.65, 6.97], [-1.92, 7.75, 7.78], [-1.91, -1.11, 8.57], [-1.92, 7.75, 10.11], [-1.92, -1.11, 10.9], [-3.84, 6.64, 11.69], [-1.92, -1.11, 13.26], [-3.84, 6.65, 14.04], [-1.92, 7.75, 14.82], [-3.84, 6.65, 16.39], [-1.92, 7.75, 17.17], [-1.92, -1.11, 17.96], [-1.91, 7.74, 19.53], [-1.92, -1.11, 20.24], [-3.9, 6.61, 21.1], [-1.92, -1.1, 22.47], [-3.98, 6.79, 23.47], [-8.23, 1.05, 25.3], [-4.48, 4.41, 39.09], [-7.3, 3.86, 39.09], [-5.42, 1.69, 39.09], [-8.29, 1.11, 39.03], [-7.02, 2.21, 37.88], [-2.21, 8.3, 37.89], [-6.05, 4.99, 37.88], [-5.74, 3.32, 36.7], [-1.87, 6.67, 36.63], [-6.74, 0.57, 36.63], [-8.61, 2.73, 36.63], [-8.3, 1.1, 35.36], [-7.05, 2.19, 34.1], [-2.18, 8.29, 34.1], [-7.98, -0.51, 34.1], [-7.02, -5.54, 34.02], [-1.9, 6.64, 32.86], [-6.7, 0.55, 32.85], [-8.62, 2.77, 32.85], [-8.3, 1.11, 31.69], [-4.42, 4.45, 31.61], [-7.38, 3.9, 31.61], [-5.42, 1.62, 31.61], [-7.03, -5.54, 30.33], [-1.95, 6.63, 29.04], [-6.67, 0.54, 29.08], [-8.65, 2.8, 29.06], [-5.75, 3.32, 29.07], [-4.47, 4.42, 27.84], [-7.34, 3.88, 27.84], [-5.44, 1.67, 27.84], [-6.99, -5.53, 26.67], [-7.0, 2.26, 26.62], [-4.19, 2.77, 26.62], [-6.05, 4.94, 26.62], [-5.75, 3.32, 25.55], [-6.4, -1.13, 39.09], [-1.54, 4.97, 39.09], [-7.34, -3.85, 39.09], [-2.53, 2.21, 39.03], [-1.26, 3.31, 37.88], [-4.13, 2.76, 37.89], [-7.97, -0.55, 37.88], [-7.66, -2.22, 36.7], [-3.79, 1.13, 36.63], [-0.98, 1.67, 36.63], [-2.85, 3.84, 36.63], [-2.54, 2.21, 35.36], [-1.3, 3.3, 34.1], [-4.1, 2.75, 34.1], [-2.22, 0.6, 34.1], [-3.18, 5.54, 34.02], [-3.82, 1.11, 32.86], [-0.94, 1.66, 32.85], [-2.86, 3.88, 32.85], [-2.54, 2.21, 31.69], [-6.34, -1.09, 31.61], [-1.62, 5.0, 31.61], [-7.33, -3.92, 31.61], [-3.18, 5.54, 30.33], [-3.85, 1.08, 29.07], [-0.91, 1.64, 29.05], [-2.87, 3.91, 29.08], [-7.67, -2.21, 29.03], [-6.41, -1.08, 27.81], [-1.6, 4.95, 27.82], [-7.32, -3.87, 27.81], [-3.2, 5.51, 26.67], [-1.18, 3.33, 26.61], [-6.12, -2.69, 26.61], [-8.03, -0.63, 26.61], [-7.67, -2.21, 25.28], [-0.64, -0.02, 39.09], [-3.46, -0.57, 39.09], [-3.5, 7.23, 39.09], [-4.45, -3.32, 39.03], [-3.18, -2.22, 37.88], [-6.05, -2.78, 37.89], [-2.22, 0.56, 37.88], [-1.9, -1.11, 36.7], [-5.71, -4.41, 36.63], [-4.82, 6.1, 36.63], [-4.77, -1.7, 36.63], [-4.46, -3.33, 35.36], [-3.22, -2.24, 34.1], [-6.02, -2.79, 34.1], [-6.06, 5.03, 34.1], [-5.1, -0.0, 34.02], [-5.74, -4.43, 32.86], [-4.78, 6.09, 32.85], [-4.78, -1.66, 32.85], [-4.46, -3.32, 31.69], [-0.59, 0.02, 31.61], [-3.54, -0.53, 31.61], [-3.5, 7.16, 31.61], [-5.1, -0.0, 30.33], [-5.78, -4.44, 29.08], [-4.75, 6.09, 29.07], [-4.79, -1.62, 29.04], [-1.91, -1.11, 28.97], [-0.62, -0.02, 27.77], [-3.5, -0.53, 27.78], [-3.53, 7.2, 27.77], [-5.13, 0.03, 26.67], [-3.17, -2.15, 26.54], [-2.3, 8.29, 26.54], [-2.19, 0.51, 26.54], [-1.91, -1.11, 25.22]], "largest_force_eV_per_A": 0.007}, "notes_on_the_results": {"warnings": ["The joined cell has rearranged, moving an atom of F in CaF₂ by 1.9 Å, and another search could end elsewhere.", "The crystals have begun to react or mix, and the values include that. These atoms have lost at least half of their shortest bonds to their own crystal, and are bonded to the other: 3 F of CaF₂ (from Ca to Ti)."]}, "run_times": ["structure search with the learned potential PET-MAD and D3 (234 atoms): 869 s on 16 vCPUs (AMD EPYC).", "r²SCAN+rVV10 potentials and edges of a bulk crystal in our DFT code (3 atoms): 9 s on 16 vCPUs (Intel Xeon).", "HSE06 band edges of a bulk crystal in our DFT code (3 atoms): 5 s on 16 vCPUs (Intel Xeon).", "r²SCAN+rVV10 relaxation of a slab in our DFT code, 5 runs (108 to 234 atoms): 76 to 2,114 s each on 16 vCPUs (AMD EPYC).", "r²SCAN+rVV10 single point of a slab in our DFT code, 2 runs (234 atoms): 454 to 488 s each on 60 vCPUs (AMD EPYC, Intel Xeon).", "r²SCAN+rVV10 single point of a slab in our DFT code, 3 runs (108 to 126 atoms): 54 to 141 s each on 16 vCPUs (AMD EPYC)."]}